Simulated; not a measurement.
{"material": "P6₃/mmc BaAgSb(0001) on F-43m InP(111)B", "family": "junctions of semiconductors and insulators", "design": {"substrate": "InP", "film": "BaAgSb", "fit": 1}, "method": "One abrupt interface between two stoichiometric slabs in vacuum, at 0 K, with the film strained to the substrate. Indices are on the axes of each space group's standard setting. Each crystal was relaxed beforehand in r²SCAN+rVV10 in VASP. The learned potential PET-MAD ranked its faces and endings, and with D3 chose the arrangement, and but for magnetic metals and some other magnets set the film's thinning and inner displacements and each slab's far face, which DFT holds as they are. r²SCAN+rVV10 in our DFT code (PAW, 480 eV, dipole correction) relaxed up to 6 Å on each side of the interface, and the same atoms of each slab alone, for up to three pairs of endings. The values are those of the pair with the highest work of separation less the cost of its two cuts, which is the potential's less what the bare slabs gain in DFT. Band edges are those of the unstrained bulk crystals in HSE06, plus any spin–orbit shift from r²SCAN in VASP, lined up by the atoms' potentials in each slab's middle, and followed to the interface along any field there.", "check_against_measurements": {"summary": "The valence offsets were compared with published measurements on 103 pairs, whatever face was measured, and the conduction offsets on 40, many of them derived from measured gaps. They were 0.91 and 0.93 eV off (root mean square). Half of the valence offsets were within 0.38 eV, but 19 missed by over 1 eV, and the worst by 3.9 eV. Sorted afterwards, those with a face that is said to be made neutral by a partly filled plane, or with a warning of a field, did no better than predicting no change, and those with a gap of over 6 eV were about 1.2 eV off. The work and the dipole are unchecked. About a fifth of the library was added after this comparison: most of its magnets, ordered alloys and semimetals, every crystal of over 24 atoms, and those with Pr, Nd or a noble gas.", "properties": {"valence offset": {"bar": "missed, with a mean error in a change of 0.92 eV, against a bar of 0.35 and 1.76 for predicting no change", "least_change_taken_as_resolved": "0.95 eV"}, "conduction offset": {"bar": "missed, with a mean error in a change of 0.70 eV, against a bar of 0.35 and 1.42 for predicting no change", "least_change_taken_as_resolved": "0.95 eV"}}}, "known_limit": "Our DFT code often warns that a k-mesh, which is shifted off Γ, lacks the crystal's symmetry. For 107 bulk crystals with that warning, the HSE06 gaps were within 0.1 eV of VASP's. Its effect on the slabs is untested.", "warnings": ["Nothing tests how far the two crystals would react in time, or whether this interface could be grown. Other faces, endings or oxygen contents can give very different values."], "caution": "Some of these results are doubtful; see the notes after them.", "substrate": {"formula": "InP", "space_group": "F-43m", "lattice_lengths_A": [5.886, 5.886, 5.886], "face": "(111)B", "cells_in_the_ending": 4, "outer_planes_before_relaxing": "In, P₄ at 2.5 Å", "on_the_relaxed_bare_face": "each element's outermost atom lies at a depth of 0.0 Å for In and 1.0 Å for P", "hse06_gap_eV": 1.38, "r2scan_rvv10_gap_without_spin_orbit_coupling_eV": 1.06, "spin_orbit_coupling_included": true, "bare_ionisation_energy_eV": 5.09, "bare_electron_affinity_eV": 3.71}, "film": {"formula": "BaAgSb", "space_group": "P6_3/mmc", "lattice_lengths_A": [4.844, 4.844, 9.208], "face": "(0001)", "cells_in_the_ending": 2, "outer_planes_before_relaxing": "Ba, Ag₂Sb₂ at 2.3 Å", "on_the_relaxed_bare_face": "each element's outermost atom lies at a depth of 0.0 Å for Ba, 1.8 Å for Sb and 1.8 Å for Ag", "note": "The lattice lengths are the unstrained crystal's, and the bare levels the strained film's.", "hse06_gap_eV": 0.35, "r2scan_rvv10_gap_without_spin_orbit_coupling_eV": 0.26, "spin_orbit_coupling_included": true, "bare_ionisation_energy_eV": 1.06, "bare_electron_affinity_eV": 0.7}, "fit": "6 cells of BaAgSb(0001) on 8 of InP(111)B, with [01-10] along [10-1], in 120.0 Å² and 202 atoms; the film is strained by −0.8% and −0.8% in the plane and +0.9% along its normal", "values": {"valence_offset_eV": 1.09, "conduction_offset_eV": 0.06, "work_of_separation_J_per_m2": 1.27, "shortest_distance_across_A": 2.85, "interface_dipole_eV": -2.94, "alignment": "between types I and II, as the two conduction edges are nearly level"}, "standard_errors": {}, "definitions": {"valence_offset_eV": "The film's valence edge less the substrate's.", "conduction_offset_eV": "The film's conduction edge less the substrate's.", "work_of_separation_J_per_m2": "The energy to part the interface into two relaxed slabs, with the film still strained.", "shortest_distance_across_A": "The shortest distance between an atom of the substrate and one of the film.", "interface_dipole_eV": "How far joining raises the film's levels against the substrate's, from where a common vacuum level puts them."}, "search": ["the learned potential PET-MAD, with D3's dispersion, relaxed 32 placings of 2 pairs of endings, and has a work of separation of 1.29 J/m² for this one", "InP(111)B is made neutral by a partly filled outer plane, and ends, before relaxing and in 4 cells of its face, in In, P₄ at 2.5 Å", "BaAgSb(0001) is made neutral by a partly filled outer plane, and ends, before relaxing and in 2 cells of its face, in Ba, Ag₂Sb₂ at 2.3 Å"], "other_endings": ["in the same DFT with InP ending in P₃, In₄ at 0.8 Å, which ranks 0.49 J/m² behind: valence offset +1.38 eV, conduction offset +0.36 eV, dipole −3.92 eV and work of separation 0.88 J/m², with a bare ionisation energy of 6.36 eV for InP and Ba–P nearest across (its joined cell's furthest atom, of In, moved 0.74 Å; less sure, for charge in r²SCAN's own bands and states deep in a bare slab's gap)"], "bonding": "shortest distance across 2.85 Å (Sb–In, the film's atom first); contacts within 1.17 times their covalent radii and 0.7 Å of both atoms' shortest: Sb–In 3.3 per nm² at 2.85–3.25 Å, Ag–In 2.5 per nm² at 3.03–3.18 Å, Ba–P 7.5 per nm² at 3.11–3.50 Å, Ba–In 3.3 per nm² at 3.41–3.80 Å", "structure": {"cell_A": [[8.324, 0.0, 0.0], [0.0, 14.418, 0.0], [0.0, 0.0, 60.48]], "symbols": "In In In P P P P In In In In P P P P In In In In P P P P In In In In P P P P In In In In P P P P In In In In P P P P In In In In P P P P In In In In P P P P In In In In P P P P In In In In P P P P In In In In P P P P In In In In P P P P In In In In P P P P In In In In P P P P In Ba Ag Sb Ag Sb Ba Ba Ag Sb Ag Sb Ba Ba Ag Sb Ag Sb Ba Ba Ag Sb Ag Sb Ba Ba Ag Sb Ag Sb Ba Ba Ag Sb Ag Sb Ba Ba Ag Sb Ag Sb Ba Ba Ag Sb Ag Sb Ba Ba Ag Sb Ag Sb Ba Ba Ag Sb Ag Sb Ba Ba Ag Sb Ag Sb Ba Ba Ag Sb Ag Sb Ba Ba Ag Sb Ag Sb Ba Ba Ag Sb Ag Sb Ba Ba Ag Sb Ag Sb Ba", "substrate_atoms": 112, "positions_from_the_learned_potential_A": [[2.25, 5.92, 7.43], [4.17, 2.57, 7.43], [6.1, 5.92, 7.43], [6.51, 3.46, 7.55], [0.01, 0.29, 7.55], [1.84, 3.46, 7.54], [0.01, 7.2, 7.61], [0.01, 0.02, 10.13], [6.27, 3.59, 10.13], [4.17, 14.42, 10.22], [2.07, 3.6, 10.13], [0.01, 4.8, 11.02], [2.08, 1.21, 11.02], [4.17, 4.81, 11.0], [6.26, 1.2, 11.02], [2.08, 1.2, 13.56], [0.0, 4.81, 13.56], [6.24, 1.2, 13.56], [4.16, 4.81, 13.56], [2.08, 6.01, 14.41], [4.16, 2.4, 14.41], [6.24, 6.01, 14.41], [0.0, 2.4, 14.41], [4.16, 2.4, 16.96], [2.08, 6.01, 16.96], [0.0, 2.4, 16.96], [6.24, 6.01, 16.96], [0.0, 0.0, 17.81], [6.24, 3.6, 17.81], [4.16, 0.0, 17.81], [2.08, 3.6, 17.81], [6.24, 3.6, 20.36], [0.0, 0.0, 20.36], [2.08, 3.6, 20.36], [4.16, 0.0, 20.36], [2.08, 1.2, 21.21], [0.0, 4.81, 21.21], [6.24, 1.2, 21.21], [4.16, 4.81, 21.21], [0.0, 4.81, 23.76], [2.08, 1.2, 23.76], [4.16, 4.81, 23.76], [6.24, 1.2, 23.76], [4.17, 2.39, 24.7], [2.08, 6.0, 24.49], [8.31, 2.41, 24.67], [6.24, 5.99, 24.64], [2.07, 6.02, 26.97], [4.14, 2.44, 27.29], [6.19, 6.03, 27.22], [0.02, 2.42, 27.25], [6.24, 3.63, 28.25], [0.0, 14.39, 28.15], [2.07, 3.7, 28.15], [4.14, 14.26, 28.22], [6.15, 3.87, 30.88], [6.41, 13.13, 7.43], [0.01, 9.78, 7.43], [1.94, 13.12, 7.43], [2.34, 10.66, 7.55], [4.18, 7.5, 7.55], [6.01, 10.67, 7.54], [4.18, 14.41, 7.61], [4.17, 7.23, 10.13], [2.1, 10.8, 10.13], [0.01, 7.21, 10.22], [6.23, 10.8, 10.13], [4.17, 12.01, 11.02], [6.24, 8.41, 11.02], [0.01, 12.01, 11.0], [2.1, 8.41, 11.02], [6.24, 8.41, 13.56], [4.16, 12.01, 13.56], [2.08, 8.41, 13.56], [0.0, 12.01, 13.56], [6.24, 13.22, 14.41], [0.0, 9.61, 14.41], [2.08, 13.22, 14.41], [4.16, 9.61, 14.41], [0.0, 9.61, 16.96], [6.24, 13.22, 16.96], [4.16, 9.61, 16.96], [2.08, 13.22, 16.96], [4.16, 7.21, 17.81], [2.08, 10.81, 17.81], [0.0, 7.21, 17.81], [6.24, 10.81, 17.81], [2.08, 10.81, 20.36], [4.16, 7.21, 20.36], [6.24, 10.81, 20.36], [0.0, 7.21, 20.36], [6.24, 8.41, 21.21], [4.16, 12.01, 21.21], [2.08, 8.41, 21.21], [0.0, 12.01, 21.21], [4.16, 12.01, 23.76], [6.24, 8.41, 23.76], [0.0, 12.01, 23.76], [2.08, 8.41, 23.76], [0.01, 9.63, 24.64], [6.24, 13.22, 24.57], [4.16, 9.61, 24.55], [2.08, 13.22, 24.56], [6.26, 13.29, 27.09], [0.02, 9.47, 27.19], [2.06, 13.25, 27.08], [4.18, 9.45, 27.06], [2.24, 10.84, 28.05], [4.09, 7.16, 28.08], [6.17, 10.86, 27.98], [8.32, 7.13, 28.08], [4.26, 11.82, 29.64], [6.26, 4.01, 53.05], [7.54, 6.41, 50.95], [0.55, 8.82, 50.97], [3.26, 4.0, 51.23], [4.71, 6.41, 51.27], [6.07, 4.01, 48.76], [1.98, 6.41, 48.82], [0.55, 8.81, 46.46], [7.49, 6.41, 46.46], [4.71, 6.41, 46.46], [3.33, 4.01, 46.46], [6.1, 4.01, 44.14], [1.94, 6.41, 44.14], [7.49, 6.41, 41.82], [0.55, 8.81, 41.82], [3.33, 4.01, 41.82], [4.71, 6.41, 41.82], [6.1, 4.01, 39.5], [1.94, 6.41, 39.5], [0.55, 8.81, 37.18], [7.49, 6.41, 37.18], [4.71, 6.41, 37.18], [3.33, 4.01, 37.18], [6.12, 4.0, 34.84], [1.91, 6.4, 34.81], [7.45, 6.43, 32.33], [0.56, 8.81, 32.66], [3.38, 3.98, 32.42], [4.72, 6.37, 32.59], [2.01, 6.46, 30.36], [6.26, 8.81, 53.05], [7.54, 11.22, 50.95], [0.55, 13.62, 50.97], [3.26, 8.81, 51.23], [4.71, 11.21, 51.27], [6.07, 8.81, 48.76], [1.98, 11.21, 48.82], [0.55, 13.62, 46.46], [7.49, 11.21, 46.46], [4.71, 11.21, 46.46], [3.33, 8.81, 46.46], [6.1, 8.81, 44.14], [1.94, 11.21, 44.14], [7.49, 11.21, 41.82], [0.55, 13.62, 41.82], [3.33, 8.81, 41.82], [4.71, 11.21, 41.82], [6.1, 8.81, 39.5], [1.94, 11.21, 39.5], [0.55, 13.62, 37.18], [7.49, 11.21, 37.18], [4.71, 11.21, 37.18], [3.33, 8.81, 37.18], [6.09, 8.71, 34.81], [1.99, 11.19, 34.85], [7.44, 11.19, 33.0], [0.56, 13.67, 32.84], [3.34, 8.86, 32.48], [4.73, 11.24, 32.44], [0.04, 11.68, 30.08], [6.26, 13.62, 53.05], [7.54, 1.61, 50.95], [0.55, 4.01, 50.97], [3.26, 13.61, 51.23], [4.71, 1.6, 51.27], [6.07, 13.62, 48.76], [1.98, 1.6, 48.82], [0.55, 4.01, 46.46], [7.49, 1.6, 46.46], [4.71, 1.6, 46.46], [3.33, 13.62, 46.46], [6.1, 13.62, 44.14], [1.94, 1.6, 44.14], [7.49, 1.6, 41.82], [0.55, 4.01, 41.82], [3.33, 13.62, 41.82], [4.71, 1.6, 41.82], [6.1, 13.62, 39.5], [1.94, 1.6, 39.5], [0.55, 4.01, 37.18], [7.49, 1.6, 37.18], [4.71, 1.6, 37.18], [3.33, 13.62, 37.18], [6.07, 13.69, 34.85], [1.93, 1.65, 34.85], [7.45, 1.55, 32.37], [0.53, 3.98, 32.48], [3.29, 13.57, 32.52], [4.71, 1.6, 32.57], [2.01, 1.38, 30.24]], "relaxed_positions_A": [[2.25, 5.92, 7.43], [4.17, 2.57, 7.43], [6.1, 5.92, 7.43], [6.51, 3.46, 7.55], [0.01, 0.29, 7.55], [1.84, 3.46, 7.54], [0.01, 7.2, 7.61], [0.01, 0.02, 10.13], [6.27, 3.59, 10.13], [4.17, 14.42, 10.22], [2.07, 3.6, 10.13], [0.01, 4.8, 11.02], [2.08, 1.21, 11.02], [4.17, 4.81, 11.0], [6.26, 1.2, 11.02], [2.08, 1.2, 13.56], [0.0, 4.81, 13.56], [6.24, 1.2, 13.56], [4.16, 4.81, 13.56], [2.08, 6.01, 14.41], [4.16, 2.4, 14.41], [6.24, 6.01, 14.41], [0.0, 2.4, 14.41], [4.16, 2.4, 16.96], [2.08, 6.01, 16.96], [0.0, 2.4, 16.96], [6.24, 6.01, 16.96], [0.0, 0.0, 17.81], [6.24, 3.6, 17.81], [4.16, 0.0, 17.81], [2.08, 3.6, 17.81], [6.24, 3.6, 20.36], [0.0, 0.0, 20.36], [2.08, 3.6, 20.36], [4.16, 0.0, 20.36], [2.08, 1.2, 21.21], [0.0, 4.81, 21.21], [6.24, 1.2, 21.21], [4.16, 4.81, 21.21], [0.0, 4.81, 23.76], [2.08, 1.2, 23.76], [4.16, 4.81, 23.76], [6.24, 1.2, 23.76], [4.17, 2.39, 24.71], [2.08, 6.0, 24.49], [8.31, 2.41, 24.67], [6.24, 5.99, 24.64], [2.08, 6.04, 26.98], [4.15, 2.46, 27.32], [6.19, 6.04, 27.24], [0.02, 2.43, 27.25], [6.25, 3.63, 28.29], [0.0, 14.39, 28.16], [2.07, 3.71, 28.16], [4.14, 14.25, 28.23], [6.16, 3.89, 30.93], [6.41, 13.13, 7.43], [0.01, 9.78, 7.43], [1.94, 13.12, 7.43], [2.34, 10.66, 7.55], [4.18, 7.5, 7.55], [6.01, 10.67, 7.54], [4.18, 14.41, 7.61], [4.17, 7.23, 10.13], [2.1, 10.8, 10.13], [0.01, 7.21, 10.22], [6.23, 10.8, 10.13], [4.17, 12.01, 11.02], [6.24, 8.41, 11.02], [0.01, 12.01, 11.0], [2.1, 8.41, 11.02], [6.24, 8.41, 13.56], [4.16, 12.01, 13.56], [2.08, 8.41, 13.56], [0.0, 12.01, 13.56], [6.24, 13.22, 14.41], [0.0, 9.61, 14.41], [2.08, 13.22, 14.41], [4.16, 9.61, 14.41], [0.0, 9.61, 16.96], [6.24, 13.22, 16.96], [4.16, 9.61, 16.96], [2.08, 13.22, 16.96], [4.16, 7.21, 17.81], [2.08, 10.81, 17.81], [0.0, 7.21, 17.81], [6.24, 10.81, 17.81], [2.08, 10.81, 20.36], [4.16, 7.21, 20.36], [6.24, 10.81, 20.36], [0.0, 7.21, 20.36], [6.24, 8.41, 21.21], [4.16, 12.01, 21.21], [2.08, 8.41, 21.21], [0.0, 12.01, 21.21], [4.16, 12.01, 23.76], [6.24, 8.41, 23.76], [0.0, 12.01, 23.76], [2.08, 8.41, 23.76], [0.01, 9.63, 24.65], [6.24, 13.22, 24.56], [4.16, 9.61, 24.54], [2.08, 13.22, 24.56], [6.26, 13.29, 27.08], [0.02, 9.45, 27.21], [2.06, 13.25, 27.08], [4.17, 9.45, 27.05], [2.22, 10.85, 28.05], [4.1, 7.18, 28.11], [6.16, 10.85, 27.96], [8.32, 7.12, 28.1], [4.26, 11.81, 29.65], [6.27, 4.01, 53.03], [7.54, 6.42, 50.93], [0.55, 8.82, 50.96], [3.27, 4.01, 51.22], [4.72, 6.41, 51.25], [6.07, 4.01, 48.75], [1.99, 6.41, 48.8], [0.56, 8.82, 46.44], [7.49, 6.41, 46.44], [4.72, 6.41, 46.44], [3.33, 4.01, 46.44], [6.11, 4.01, 44.12], [1.95, 6.41, 44.12], [7.49, 6.41, 41.8], [0.56, 8.82, 41.8], [3.33, 4.01, 41.8], [4.72, 6.41, 41.8], [6.11, 4.01, 39.48], [1.95, 6.41, 39.48], [0.56, 8.82, 37.16], [7.49, 6.41, 37.16], [4.72, 6.41, 37.16], [3.33, 4.01, 37.16], [6.12, 4.0, 34.87], [1.92, 6.41, 34.83], [7.48, 6.41, 32.34], [0.56, 8.82, 32.63], [3.37, 3.97, 32.45], [4.75, 6.34, 32.53], [2.01, 6.43, 30.37], [6.27, 8.82, 53.03], [7.54, 11.22, 50.93], [0.55, 13.62, 50.96], [3.27, 8.81, 51.22], [4.72, 11.22, 51.25], [6.07, 8.82, 48.75], [1.99, 11.22, 48.8], [0.56, 13.62, 46.44], [7.49, 11.22, 46.44], [4.72, 11.22, 46.44], [3.33, 8.82, 46.44], [6.11, 8.82, 44.12], [1.95, 11.22, 44.12], [7.49, 11.22, 41.8], [0.56, 13.62, 41.8], [3.33, 8.82, 41.8], [4.72, 11.22, 41.8], [6.11, 8.82, 39.48], [1.95, 11.22, 39.48], [0.56, 13.62, 37.16], [7.49, 11.22, 37.16], [4.72, 11.22, 37.16], [3.33, 8.82, 37.16], [6.09, 8.72, 34.81], [2.0, 11.19, 34.86], [7.46, 11.2, 33.01], [0.56, 13.67, 32.85], [3.34, 8.86, 32.44], [4.75, 11.24, 32.4], [-0.01, 11.69, 30.09], [6.27, 13.62, 53.03], [7.54, 1.61, 50.93], [0.55, 4.01, 50.96], [3.27, 13.62, 51.22], [4.72, 1.61, 51.25], [6.07, 13.62, 48.75], [1.99, 1.61, 48.8], [0.56, 4.01, 46.44], [7.49, 1.61, 46.44], [4.72, 1.61, 46.44], [3.33, 13.62, 46.44], [6.11, 13.62, 44.12], [1.95, 1.61, 44.12], [7.49, 1.61, 41.8], [0.56, 4.01, 41.8], [3.33, 13.62, 41.8], [4.72, 1.61, 41.8], [6.11, 13.62, 39.48], [1.95, 1.61, 39.48], [0.56, 4.01, 37.16], [7.49, 1.61, 37.16], [4.72, 1.61, 37.16], [3.33, 13.62, 37.16], [6.07, 13.69, 34.86], [1.94, 1.65, 34.88], [7.47, 1.57, 32.38], [0.54, 3.97, 32.5], [3.3, 13.57, 32.51], [4.73, 1.6, 32.51], [1.99, 1.4, 30.26]], "largest_force_eV_per_A": 0.053}, "notes_on_the_results": {"warnings": ["InP's bare levels, and so the dipole, are those of its partly filled plane, and may be far from a real surface's. So may the line-up, where the crystals hardly bond.", "BaAgSb's bare levels, and so the dipole, are those of its partly filled plane, and may be far from a real surface's. So may the line-up, where the crystals hardly bond.", "The joined cell has rearranged, moving an atom of In in InP by 4.1 Å and an atom of Ba in BaAgSb by 2.0 Å, and another search could end elsewhere.", "Alone, the slab of InP has rearranged, moving an atom of In by 2.7 Å. Its bare levels are that slab's, and the work is measured against it."]}, "run_times": ["structure search with the learned potential PET-MAD and D3 (202 atoms): 393 s on 16 vCPUs (Intel Xeon).", "r²SCAN+rVV10 potentials and edges of a bulk crystal in our DFT code, 2 runs (2 to 6 atoms): 6 to 13 s each on 16 vCPUs (AMD EPYC, Intel Xeon).", "HSE06 band edges of a bulk crystal in our DFT code, 2 runs (2 to 6 atoms): 11 to 19 s each on 16 vCPUs (AMD EPYC, Intel Xeon).", "r²SCAN+rVV10 relaxation of a slab in our DFT code, 5 runs (90 to 202 atoms): 129 to 1,049 s each on 16 vCPUs (AMD EPYC).", "r²SCAN+rVV10 single point of a slab in our DFT code, 2 runs (202 atoms): 254 to 296 s each on 60 vCPUs (AMD EPYC, Intel Xeon).", "r²SCAN+rVV10 single point of a slab in our DFT code, 3 runs (90 to 112 atoms): 119 to 157 s each on 16 vCPUs (AMD EPYC)."]}